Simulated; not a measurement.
{"series": "Adsorption of the dimethylaminosilanes on chlorinated monoclinic HfO₂(-111), with 2.3 terminal Cl and 6.9 bridging Cl per nm²", "what_changes": "the number of amino groups", "about": "These values are gathered from the members' own records, and the series may have further members that aren't given here. A pair of members is compared in the methods that have both. The methods disagree on it if two put it in opposite orders, each by more than any stated margin, and it's otherwise too close to tell if one is within that margin. Signs are counted likewise. A percentage is null where the mean size is within the margin. Agreement between methods doesn't show that they're right.", "quantities": [{"quantity": "adsorption energy, in eV", "methods_and_checks": ["Plane-wave PAW DFT, with one adsorbate in a periodic slab's cell. A learned potential proposed the poses, r²SCAN+rVV10 relaxed the best, and the other functionals took its lowest structure, which they relaxed again on metals and left as it was elsewhere, so another form may be lower in them. Each value is for the lowest structure found in which the adsorbate stays whole, counted from the clean slab and the free adsorbate, and is negative for binding. A member that reacted in every start, or in effect in its lowest structure, is missing. Reactions weren't searched for and no barrier was calculated, so a member with no remark on a lower product may be only metastable too. Members can also differ in their cell, as each one's coverage shows, and unlike surfaces in their slab's thickness and in how fully they're ended."], "members": [{"member": "SiH4", "note": "0.8 per nm²; no bond to the surface; its class is unchecked against measurements", "r²SCAN+rVV10": -0.18, "rev-vdW-DF2": -0.18, "RPBE-D3": -0.2, "HSE06-D3": -0.27, "ωB97M-V": -0.23}, {"member": "SiH3(NMe2)", "note": "0.8 per nm²; no bond to the surface; its class is unchecked against measurements", "r²SCAN+rVV10": -0.43, "rev-vdW-DF2": -0.4, "RPBE-D3": -0.43, "HSE06-D3": -0.55, "ωB97M-V": -0.51}, {"member": "SiH(NMe2)3", "note": "0.8 per nm²; no bond to the surface; its class is unchecked against measurements", "r²SCAN+rVV10": -0.66, "rev-vdW-DF2": -0.58, "RPBE-D3": -0.64, "HSE06-D3": -0.82, "ωB97M-V": -0.77}], "agreement": {"margin": 0.05, "all methods": {"on_each_member's_sign": {"agree": 3, "disagree": 0}, "on_each_pair's_order": {"agree": 3, "disagree": 0}}, "rev-vdW-DF2 against r²SCAN+rVV10": {"on_each_member's_sign": {"agree": 3, "disagree": 0}, "on_each_pair's_order": {"agree": 3, "disagree": 0}, "mean_difference": 0.0367, "mean_absolute_difference_as_percent_of_the_mean_size": 8.7, "mean_absolute_difference_in_changes_between_members_as_percent_of_their_mean_size": 16.7}, "RPBE-D3 against r²SCAN+rVV10": {"on_each_member's_sign": {"agree": 3, "disagree": 0}, "on_each_pair's_order": {"agree": 3, "disagree": 0}, "mean_difference": 0.0, "mean_absolute_difference_as_percent_of_the_mean_size": 3.1, "mean_absolute_difference_in_changes_between_members_as_percent_of_their_mean_size": 8.3}, "HSE06-D3 against r²SCAN+rVV10": {"on_each_member's_sign": {"agree": 3, "disagree": 0}, "on_each_pair's_order": {"agree": 3, "disagree": 0}, "mean_difference": -0.123, "mean_absolute_difference_as_percent_of_the_mean_size": 29.1, "mean_absolute_difference_in_changes_between_members_as_percent_of_their_mean_size": 14.6}, "ωB97M-V against r²SCAN+rVV10": {"on_each_member's_sign": {"agree": 3, "disagree": 0}, "on_each_pair's_order": {"agree": 3, "disagree": 0}, "mean_difference": -0.08, "mean_absolute_difference_as_percent_of_the_mean_size": 18.9, "mean_absolute_difference_in_changes_between_members_as_percent_of_their_mean_size": 12.5}}}]}